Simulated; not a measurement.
{"formula": "Ba3Au4Zn7", "space_group": "C2/m", "property": "Bader charges", "method": {"name": "r²SCAN, with Bader's analysis of the density", "program": "our DFT code", "known_error": "In our tests on over 100 crystals, our DFT code's and VASP's mean charges of an element differed by 0.01 e in the median, and by about 0.3 e at most, in perchlorates, where our DFT code's match a calculation with all the electrons."}, "notes": ["Sites are numbered by element in the order of the structure's list, and are given only where an element's atoms differ by 0.05 e or more.", "A Bader charge is not an oxidation state: in a salt it's usually smaller, and in an alloy it also counts how the atoms share the space.", "Our own script averages the atoms' charges, and gives any maximum of the density on a bond between two like atoms of a non-metal or metalloid to those atoms.", "Electrons between the atoms, as in an electride, count as an atom's unless the density has a maximum there.", "The values leave out spin–orbit coupling."], "caution": "The crystal's structure or ground state is in some doubt; see the notes after the results.", "structure": {"cell": {"a": 17.903, "b": 4.403, "c": 9.377, "beta": 119.21}, "sites": [["Ba", "2a", 0, 0, 0], ["Ba", "4i", 0.2832, 0, 0.2912], ["Au", "4i", 0.1111, 0, 0.8179], ["Au", "4i", 0.3676, 0, 0.7296], ["Zn", "2c", 0, 0, 0.5], ["Zn", "4i", 0.1056, 0, 0.3952], ["Zn", "4i", 0.3539, 0, 1.0073], ["Zn", "4i", 0.5017, 0, 0.6584]], "relaxed_in": "r²SCAN", "starting_structure": "a guess, made by putting other elements into a known structure and scaling its cell"}, "values": {"mean_charges_e": {"Ba": 1.29, "Au": -1.06, "Zn": 0.05}, "charges_of_unlike_sites_e": {"Au1": -1.03, "Au2": -1.09, "Zn1": -0.04, "Zn2": -0.04, "Zn3": 0.1, "Zn4": 0.14}, "mean_basin_volumes_Å3": {"Ba": 26.1, "Au": 29.5, "Zn": 18.1}}, "ground_state": {"method": "r²SCAN", "program": "our DFT code", "energy_above_hull_meV_per_atom": 63, "magnetic_order": "none"}, "notes_on_the_results": {"notes": ["The remaining notes are on the crystal's structure and ground state.", "The crystal's relaxation moved far from the starting structure."]}, "run_times": {"this_property": ["Our DFT code, r²SCAN single point with Bader charges (14 atoms, 288 k-points): 23 s on 16 vCPUs (AMD EPYC)."]}}